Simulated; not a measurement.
{"property": "local vibrational modes of a defect", "host": "monoclinic HfO₂", "formula": "HfO2", "defect": "S on a site of O", "symbol": "S_O", "charge": "-1", "space_group_of_the_host": "P2_1/c", "series": ["Local modes of an atom on a site of O in monoclinic HfO₂", "Local modes of S_O in monoclinic HfO₂, by charge", "Local modes of S_O(-1) across hosts"], "method": "Every value is calculated by DFT, and not measured, in the plane-wave PAW program VASP 6.6.1, and is in the meta-GGA r²SCAN unless it's under another method's name. The cell has 96 sites, on the lattice of r²SCAN in our DFT code, with one mean-value k-point, a cutoff of 500 eV and the PAW files Hf_sv_GW, O_GW_new and S_GW. Its charge has a uniform background, and its forces no correction for that. Each run began with a rough one in PBEsol, from neutral atoms, whose mismatch in charge can set off a BRMIX warning there. The form and spin that it starts from were the lowest at this charge in HSE06, in a search of many sites, shapes and spins in our DFT code, on an earlier build, in which this charge is stable for some Fermi levels. That leaves out states whose carrier spreads into the host's bands. Such a search misses a lower form in about 4% of cases. r²SCAN relaxed that start, and moved the light atom (S#1) by ±0.02 Å along three axes. The other force constants began as the perfect supercell's in r²SCAN, with guessed springs for new bonds. Those that a local mode needs were then calculated, by further moves along it, until at least 95% of it lay along calculated moves. That analysis is by our own code. To compare methods, the screened hybrid HSE06 and the GGAs PBEsol and RPBE were each set to relax the defect in that cell, and to move one light atom there along its stiffest axis. All keep that one lattice. Each method's own would change its values. There is no dispersion term, spin–orbit coupling, temperature or zero-point expansion of the lattice.", "lab_check": "For modes of heavier atoms, r²SCAN passed a check against 45 measured lines in semiconductors, with none in an oxide. It found no mode for one. Its harmonic values of the rest were 2.0% off on average and 9% at worst, and its changes between defects in one host were 8% off, with the right sign in 269 of the 270 that were over 3%. HSE06 was about 2% off, and PBEsol and RPBE 3 to 4% too low. Over both H and heavier atoms, 45 isotope shifts were 4.6% off. Most of the measured lines were read in abstracts, reviews and tables, and no mode in a gap of the host's bands was among them.", "known_error": "In 95 defects in oxides, nitrides and other crystals with wide gaps, a cell of about twice this size changed local modes by 0.5% on average and 2.6% at most, but for one that relaxed otherwise. A 2×2×2 k-mesh changed those of about 120 defects by 0.2% on average and 3% at most. Harder PAW files at 950 eV changed 115 defects' modes by 0.5% on average and 7% at most. Moving every atom changed three defects' by at most 0.2%. A mode near a band's edge can count as local in one cell and not in another, and one can be missed if it's weakly localised, above all in a gap, or if it lies mostly on a displaced neighbour. Under 1,000 cm⁻¹ HSE06's values, which come from its forces, are now and then rough. ", "definitions": "A local mode here lies outside the perfect crystal's phonon bands (over 1% above their top, or in a gap and 2.5% clear of them), and has at least 30% of its kinetic energy on the light atoms and their neighbours. The defect's other atoms may have modes of their own, which are given apart, and only where they were calculated and lie over 2% above the bands. The point group is that of the atoms within about 3 Å of the defect, to 0.05 Å. Modes that it makes degenerate are given as one, at their mean, since the cell's shape and its k-points can split them, and can lower the point group too. Wavenumbers are harmonic unless they're called anharmonic, and are for each element's commonest isotope. Whether a mode shows in infrared absorption or Raman scattering isn't calculated. A light atom's force constants and own wavenumbers are with every other atom held, along its three principal axes, and aren't lines of a spectrum. Its quartiles are those of the wavenumbers among which its kinetic energy along that axis is shared once all atoms move. Inside the host's bands these are rough, since they rest mostly on the perfect crystal's force constants, and are no sharp lines. A small v is a vacancy.", "notes": ["In the search this charge was stable over less than 0.15 eV of Fermi levels in HSE06 and not stable in r²SCAN, so it may not occur in equilibrium."], "structure_in_r²SCAN": {"shape": "One S lies 0.67 Å from a 3-fold site of O, with 3 Hf at 2.36 to 2.53 Å and 8 O at 2.67 to 3.04 Å.", "point_group": "C1", "atoms_Å": {"S#1": "0.000 0.000 0.000", "Hf#2": "-1.105 2.071 0.270", "Hf#3": "2.192 -0.899 -0.265", "Hf#4": "-0.519 -0.339 -2.450", "O#5": "0.904 -2.476 0.407", "O#6": "-2.097 0.872 -1.462", "O#7": "-0.374 1.471 2.310", "O#8": "-1.627 -1.930 -1.280", "O#9": "1.268 -1.367 -2.157", "Hf#10": "4.146 -3.332 0.184"}, "largest_force_left_eV/Å": 0.009}, "electrons_in_r²SCAN": {"net_spin_μB": 1, "moments_in_the_atoms'_spheres_μB": {"Hf#3": 0.31, "Hf#10": 0.16}, "least_gap_within_one_spin_at_the_k_point_eV": 0.41, "energies_of_other_net_spins_above_it_unrelaxed_eV": {"3 μB": 4.2}}, "top_of_the_host's_phonon_bands_in_r²SCAN": "820 cm⁻¹, from the force constants of a perfect cell of 144 sites. Those lack the long-range field of the longest longitudinal optical waves, which may lie higher, or in a gap. Without that field a gap among the optical bands can also close, and a mode in it then isn't listed.", "local_modes": "In r²SCAN none was found about S#1, whose motion is shared among the host's own modes, or only weakly localised.", "light_atoms_in_r²SCAN": [{"atom": "S#1", "neighbours_Å": {"Hf#2": 2.363, "Hf#3": 2.384, "Hf#4": 2.528, "O#5": 2.667, "O#6": 2.701, "O#7": 2.764, "O#8": 2.83, "O#9": 2.851}, "principal_axes": [{"axis": "-0.70 0.71 0.13", "force_constant_eV/Å²": 31.3, "own_wavenumber_cm⁻¹": 516, "quartiles_cm⁻¹": [470, 520, 560]}, {"axis": "-0.51 -0.35 -0.79", "force_constant_eV/Å²": 12.5, "own_wavenumber_cm⁻¹": 326, "quartiles_cm⁻¹": [260, 280, 380]}, {"axis": "0.51 0.61 -0.60", "force_constant_eV/Å²": 5.65, "own_wavenumber_cm⁻¹": 219, "quartiles_cm⁻¹": [140, 170, 240]}]}], "own_wavenumber_of_S#1_along_its_stiffest_axis": {"by_method_cm⁻¹": {"r²SCAN": 516, "HSE06": 516, "PBEsol": 498, "RPBE": 500}, "methods'_range_as_%_of_their_mean": 3.5}, "bonds_by_method_Å": {"mean from S#1 to Hf#2 and Hf#3": {"r²SCAN": 2.373, "HSE06": 2.374, "PBEsol": 2.378, "RPBE": 2.384}}, "host_crystal": {"primitive_cell_Å": ["5.1136 0.0000 -0.0068", "0.0000 5.1816 0.0000", "-0.8647 0.0000 5.2237"], "supercell_matrices": {"96 sites": [[0, 0, -2], [2, 0, 1], [-1, -2, 0]]}}, "run_times": ["r²SCAN relaxation, force constants and local modes, in VASP, in the small cell (96 atoms): 2,194 s on 32 vCPUs (AMD EPYC).", "HSE06 relaxation and displacements, in VASP, in the small cell (96 atoms): 7,326 s on 32 vCPUs (Intel Xeon).", "PBEsol relaxation and displacements, in VASP, in the small cell (96 atoms): 937 s on 32 vCPUs (Intel Xeon).", "RPBE relaxation and displacements, in VASP, in the small cell (96 atoms): 1,645 s on 32 vCPUs (Intel Xeon).", "r²SCAN single point at another spin, in VASP, in the small cell (96 atoms): 160 s on 32 vCPUs (Intel Xeon)."]}